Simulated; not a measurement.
{"formula": "YCmV2O8", "space_group": "I-4m2", "property": "orbital make-up of the electronic states", "method": {"name": "r²SCAN, with Löwdin's projections of the states", "program": "our DFT code", "known_error": "In our tests on 61 crystals, our DFT code and VASP agreed within 0.05 eV on a centre and 1 point on a share nine times in ten, but another choice of orbitals often changes a share by 10 to 60% of itself, and typically moves a centre by 0.1 eV, or by 0.3 for an early metal's d and 0.7 for a metal's p."}, "notes": ["Our DFT code projects the states on free atoms' orbitals, made orthogonal by Löwdin's method, and our own script averages over energy, so counts and shares are approximate.", "A shell's centre is the mean energy of the middle 80% of its filled states, over all its element's atoms, and its marks are the means around their 10% and 90% points. Its count includes its share of the bonds, so a formally empty shell has one too.", "What a shell has below the lowest energy that is counted, as in the 2s bands of N, O and F, is left out, so its count can be short.", "Energies are from the valence-band top, and states are counted down to −12 eV. A shell may have gaps between its marks, so its centre is a mean and needn't be a level. Weight in a distant band can pull a mark far out, and the centre too.", "In reality the 5f states of Cm are much changed by spin–orbit coupling and by correlation, which are left out, so their figures are only a rough guide.", "The shares of the highest filled and the lowest empty state are means over any states that are degenerate with them. Those within 0.3 eV can differ, since a flatter band nearby can outweigh that state.", "The rest of the states lies in shells that aren't named, such as most elements' outer s, or in no orbital, as between the atoms. Most metals' empty p shells aren't projected on, so their neighbours' counts and shares take in part of that weight.", "The d shells of Y and Cm are wide enough to take in part of the neighbours' states, so their weight in the filled states can be too high.", "The remaining notes are on the crystal's structure and ground state.", "Nearly all the compounds of Cm from which the hull is built are copies of like elements' compounds, so a missing competing phase is likelier than usual.", "The gap in r²SCAN is typically 20 to 30% too narrow, by our tests.", "With spin–orbit coupling a gap in r²SCAN is usually too narrow, so it needn't be nearer the real one than the gap without.", "r²SCAN can choose the wrong magnetic order, or give one to a crystal that really has none."], "caution": "The crystal's structure or ground state is in some doubt; see the notes after the results.", "values": {"filled_shells": {"Y 4d": {"electrons_per_atom": 1.1, "centre_eV": -3.36, "lower_mark_eV": -4.5, "upper_mark_eV": -1.9}, "Cm 6d": {"electrons_per_atom": 1.1, "centre_eV": -3.39, "lower_mark_eV": -4.6, "upper_mark_eV": -1.7}, "Cm 5f": {"electrons_per_atom": 7.1, "centre_eV": -0.43, "lower_mark_eV": -2.1, "upper_mark_eV": -0.1}, "V 3d": {"electrons_per_atom": 2.9, "centre_eV": -3.81, "lower_mark_eV": -4.6, "upper_mark_eV": -2.6}, "O 2p": {"electrons_per_atom": 4.8, "centre_eV": -2.78, "lower_mark_eV": -4.4, "upper_mark_eV": -1.3}}, "shares_within_0.3_eV_of_the_valence_band_top_percent": {"Cm 5f": 78, "O 2p": 19, "V 3d": 1, "Cm 6d": 1, "the rest": 1}, "shares_within_0.3_eV_of_the_conduction_band_bottom_percent": {"V 3d": 69, "O 2p": 12, "Y 4d": 10, "Cm 6d": 9, "the rest": 1}, "shares_of_the_highest_filled_state_percent": {"Cm 5f": 75, "O 2p": 21, "V 3d": 1, "Cm 6d": 1, "the rest": 1}, "shares_of_the_lowest_empty_state_percent": {"V 3d": 70, "Cm 6d": 11, "Y 4d": 11, "O 2p": 7}, "other_spins_edge_below_the_valence_band_top_eV": 0.87, "other_spins_edge_above_the_conduction_band_bottom_eV": 0.1, "top_and_bottom_have_opposite_spins": false}, "structure": {"cell": {"a": 7.218, "c": 6.345}, "sites": [["Y", "2a", 0, 0, 0], ["Cm", "2c", 0, 0.5, 0.25], ["V", "2b", 0, 0, 0.5], ["V", "2d", 0, 0.5, 0.75], ["O", "8i", 0.18, 0, 0.6745], ["O", "8i", 0.315, 0, 0.0815]], "relaxed_in": "r²SCAN", "starting_structure": "a guess, made by putting other elements into another crystal's structure, with its cell estimated from like compounds, by learned potentials and a fit to DFT's volumes"}, "ground_state": {"method": "r²SCAN", "program": "our DFT code", "energy_above_hull_meV_per_atom": 5, "magnetic_order": "ferromagnetic", "kind_of_order_is_decided_in_this_method": false}, "notes_on_the_results": {"notes": ["The remaining notes are on the crystal's structure and ground state.", "The magnetic order is undecided, since the lowest states are too close to rank with confidence.", "The gap depends on the order: in r²SCAN and on the same k-points, another state, with opposed spins and no net moment, has a gap that is 0.10 eV wider."]}, "run_times": {"this_property": ["Our DFT code, r²SCAN single point with density of states (12 atoms, 6×6×6 k-mesh, 12×12×12 k-mesh for the density of states, spin-polarised): 52 s on 16 vCPUs (Intel Xeon)."]}}